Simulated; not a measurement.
{"formula": "Y6Ru5Zn", "space_group": "Immm", "property": "plasma frequency and Fermi velocity", "method": {"name": "r²SCAN", "program": "The DFT code and BoltzTraP2 26.3.1", "known_error": "In our tests on 28 metals, its plasma frequencies missed the measured ones by 13% in the median and were mostly too high, most of all in the magnets Fe and FeSn, at 1.7 and 2.6 times the measured."}, "notes": ["BoltzTraP2 interpolated the bands from 980 irreducible k-points. The sums over the Fermi surface are at 300 K, without spin–orbit coupling. The plasma frequency is Drude's, unscreened. All electrons are taken to have one mean free path λ, which isn't calculated. Correlations that make electrons heavier are left out."], "structure": {"cell": {"a": 4.84, "b": 6.851, "c": 14.434}, "sites": [["Y", "4g", 0, 0.2405, 0], ["Y", "8l", 0, 0.2547, 0.3297], ["Ru", "2b", 0, 0.5, 0.5], ["Ru", "4i", 0, 0, 0.1663], ["Ru", "4j", 0.5, 0, 0.3354], ["Zn", "2c", 0.5, 0.5, 0]], "relaxed_in": "r²SCAN", "starting_structure": "a guess, made by putting other elements into another crystal's structure, and relaxing or resizing it with learned potentials"}, "values": {"plasma_frequency_eV": 4.34, "rms_fermi_velocity_1e5_m_per_s": 5.44, "resistivity_times_mean_free_path_1e-16_ohm_m2": 15.1, "lowest_plasma_frequency_eV": 4.22, "highest_plasma_frequency_eV": 4.49, "resistivity_times_mean_free_path_along_best_axis_1e-16_ohm_m2": 13.8, "resistivity_times_mean_free_path_along_worst_axis_1e-16_ohm_m2": 15.8}, "ground_state": {"method": "r²SCAN", "program": "dft", "energy_above_hull_meV_per_atom": 5, "magnetic_order": "none"}, "notes_on_the_results": {"notes": ["The plasma frequency is 4.49 eV along a, 4.30 along b and 4.22 along c, with a root mean square of 4.34. On their own k-mesh, these sums have 0.48 states per eV and atom at the Fermi level.", "The resistivity times λ is 13.8 × 10⁻¹⁶ Ω m² along a, 15.7 along b and 15.8 along c, with a harmonic mean of 15.1."]}, "run_times": {"this_property": ["r²SCAN single point with band energies, 7 runs (12 atoms, 192 k-points): from 9 s (bands at 65 k-points) to 34 s (bands at 980 k-points) on 16 vCPUs (AMD EPYC), summing to 2.5 min.", "BoltzTraP2, band interpolation and Boltzmann transport, 4 runs (12 atoms): from 4 s (7 bands, 65 irreducible k-points) to 9 s (8 bands, 980 irreducible k-points) on 4 vCPUs (Intel Xeon), summing to 24 s.", "Together these used 42 vCPU-minutes."]}}